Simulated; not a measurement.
{"series": "Thermal ALD on tetragonal MoSi₂(110) from MoO2Cl2", "what_changes": "the co-reactant", "about": "These values are gathered from the members' own records, and the series may have further members that aren't given here. A pair of members is compared in the methods that have both. The methods disagree on it if two put it in opposite orders, each by more than any stated margin, and it's otherwise too close to tell if one is within that margin. Signs are counted likewise. A percentage is null where the mean size is within the margin. Agreement between methods doesn't show that they're right.", "quantities": [{"quantity": "the lowest temperature at which the film grows, limited or not, in K", "methods_and_checks": ["Our own mean-field simulations of thermal ALD on one face of the film, every 25 °C from 50 to 650 °C, with rate constants from plane-wave DFT: rev-vdW-DF2's structures and vibrations, and each functional's single points. Doses are 10 Pa of the precursor for 2 s and 100 Pa of each co-reactant for 10 s. optB88-vdW is close kin to rev-vdW-DF2, and RPBE has no dispersion, which can give a molecule a false barrier to landing. The model has only the film's own surface and buries free carbon only where a quantity says so, so it can miss the decomposition that ends a real window. It assumes that by-products never return, so that an uphill cycle can run, that a dose of Si or B limits itself, and that just one layer of a compound film can react in a cycle, and mixes freely. It also assumes that H and a co-reactant's own species don't crowd the precursor's, though in DFT's layers they do. Many windows rest on that, so a note gives rev-vdW-DF2's value with shared crowding where it differs. Each cycle has its own list of steps, whose choice can change a carbon-bearing precursor's growth hundreds of times, and decide whether there is any. A full layer can jam, since a step's products need their whole size in it, which can give a false lack of growth. Growth can be very sensitive to those sizes: making one residue 7% smaller cut one cycle's a hundredfold, and giving fragments that differ only in H their own sizes, in place of one, moved some onsets by over 200 K, in several functionals alike. Growth counts as the film's where it's near its composition, the precursor doesn't go on depositing with its residues, and no one foreign solid stays favoured, with over one atom a nm² of its foreign elements on the face, through all the doses (in unlimited growth, the precursor's) of the last cycle, or of most of the last ones where they swing. One usually is after some dose, so a real film may be impure. Growth doesn't count as self-limited where a longer dose of the precursor, or of a co-reactant with Al or Zn, was found to raise the deposit steeply, to several layers. All four functionals put every checked deposition from a halide, a carbonyl or RuO4 too far uphill, by about half of its enthalpy's mean size, so a lack of growth, or etching, may be false even where they agree. This model missed our pass mark against published processes (70% of each outcome right, and temperatures within 50 K, better than guessing their median and 75% in order). So did an earlier version, whose cases guided its changes. It ran at its own doses, on flat faces, and is fitted to no case, but wasn't built blind to any. Growth counted, self-limited or not, at any temperature that the paper tried, unless one foreign solid stayed favoured. The figures are rev-vdW-DF2's. Its new cases are too few for a pass. Of 6 processes that grew the metal, it grew it in 3, but all of those are just old cases with one more dose. In 6 that grew an oxide or a nitride, it grew no metal, but nothing else either. For 7 precursors, its temperatures of decomposition were a mean 219 K from the published ones (42% of the absolute temperature; +162 K with its sign), or 120 K (23%; +40 K) if their carbon can become graphite, against 85 K for guessing their median. Many of the published ones are only upper bounds, and one is disputed. On the old cases, which are no test of the changes, it grew the metal in 19 of the 24 that did (RPBE in 4, and rev-vdW-DF2 in 2 if every adsorbate crowds every other), and wrongly in 3 of the 11 that didn't. It was off by 78 K (16%; +58 K) in 18 lowest reported temperatures of growth, against 47 K for guessing, and by 267 K (50%; +255 K) in 8 of decomposition, or 126 K (24%; +37 K) with graphite, against 86 K. Temperatures outside 50 to 650 °C count as those ends, and without graphite 9 of the 15 precursors didn't decompose below 650 °C. Most of the processes that grew the metal burn the ligands of Ru, Rh or Ir, and none confirms the model's growth from a chloride, or of a silicide or an aluminide. The model also missed our pass mark on published processes for Co, Cu, Ni, Pt, W and four nitrides, with no silicide or aluminide among them. They were listed beforehand, but the model was then changed after runs on closely related cycles, and a few weren't calculated. In rev-vdW-DF2 it grew the metal in 13 of 15 that did (7 if every adsorbate crowds every other, and 4 in RPBE), though two of those were only a Cu precursor's own decomposition. The count stayed at 13 until more of nitrogen's steps were added, which made it 14, but that came after these results had been seen, so the gain is no test. It grew the metal in just 2 of 12 more that had been set aside as poorer tests. It grew a conducting nitride in 2 of 10 that did, and only from 450 °C. Of 28 that gave an oxide, another nitride or nothing, it wrongly grew the conductor in 11 (4 with that crowding), and nothing in 14. With O₂ or O₃ as the only co-reactant, all 12 processes of Co, Cu, Ni and W really gave oxides, but it gave the metal in 7. It was off by a mean 122 K (23% of the absolute temperature; +89 K with its sign) in 11 lowest reported temperatures of growth, most of all on the nitrides, against 79 K for guessing their median. In 11 temperatures of decomposition, many only bounds and none on Cu or Ni, it was off by 264 K (51%; +264 K), or 135 K (26%; +84 K) with graphite, against 66 K. Those figures count as 650 °C the 2 that didn't grow below that, and the 7 that didn't decompose (1 with graphite)."], "members": [{"member": "Si2Cl6 and then H2", "note": "None up to 923 K in r²SCAN+rVV10 and RPBE. The cycles already deposit from 498 K in rev-vdW-DF2 (solid SiO2), 548 K in r²SCAN+rVV10 (solid SiO2), 573 K in optB88-vdW (solid SiO2) and 548 K in RPBE (solid SiO2), and only the favouring of that solid keeps this from counting. How much of it would form wasn't calculated. MoO2Cl or SiO leaves as fast as its vapour pressure in the model allows at 450 and 550 to 650 °C in rev-vdW-DF2; 500 to 525 °C in r²SCAN+rVV10; 475 to 500 and 550 to 650 °C in optB88-vdW; 425 to 525 °C in RPBE. That rate is an upper bound, and the pressure can be several powers of ten off, so any etching, onset or end of growth there is unsure. At 325 to 400 °C in rev-vdW-DF2 the cycles don't settle, but swing, and their mean is given. Such swings need the model's uniform layer, and may not be real. In rev-vdW-DF2 at 325 to 400 °C a dose converts or removes nearly all of the main solid in the one layer within reach, so with a deeper reach it might go on.", "rev-vdW-DF2": 898.0, "optB88-vdW": 923.0}, {"member": "Si2H6", "note": "None up to 923 K in rev-vdW-DF2, r²SCAN+rVV10 and optB88-vdW. The cycles already deposit from 848 K in rev-vdW-DF2 (solid SiO2), 848 K in optB88-vdW (solid SiO2) and 723 K in RPBE (solid SiO2), and only the favouring of that solid keeps this from counting. How much of it would form wasn't calculated. SiO leaves as fast as its vapour pressure in the model allows at 550 to 650 °C in rev-vdW-DF2; 550 to 650 °C in optB88-vdW; 425 to 550 °C in RPBE. That rate is an upper bound, and the pressure can be several powers of ten off, so any etching, onset or end of growth there is unsure.", "RPBE": 773.0}, {"member": "Si3H8", "note": "None up to 923 K in rev-vdW-DF2, r²SCAN+rVV10 and optB88-vdW. The cycles already deposit from 848 K in rev-vdW-DF2 (solid SiO2), 848 K in optB88-vdW (solid SiO2) and 723 K in RPBE (solid SiO2), and only the favouring of that solid keeps this from counting. How much of it would form wasn't calculated. SiO leaves as fast as its vapour pressure in the model allows at 550 to 650 °C in rev-vdW-DF2; 550 to 650 °C in optB88-vdW; 425 to 550 °C in RPBE. That rate is an upper bound, and the pressure can be several powers of ten off, so any etching, onset or end of growth there is unsure. At 400 °C in RPBE the cycles don't settle, but swing, and their mean is given. Such swings need the model's uniform layer, and may not be real.", "RPBE": 773.0}, {"member": "SiCl4 and then H2", "note": "None up to 923 K in rev-vdW-DF2, r²SCAN+rVV10, optB88-vdW and RPBE. SiO leaves as fast as its vapour pressure in the model allows at 550 to 650 °C in rev-vdW-DF2; 575 to 650 °C in optB88-vdW; 425 to 525 °C in RPBE. That rate is an upper bound, and the pressure can be several powers of ten off, so any etching, onset or end of growth there is unsure."}, {"member": "SiH2I2", "note": "None up to 923 K in rev-vdW-DF2, r²SCAN+rVV10 and optB88-vdW. The cycles already deposit from 798 K in rev-vdW-DF2 (solid SiO2), 823 K in optB88-vdW (solid SiO2) and 548 K in RPBE (solid SiO2), and only the favouring of that solid keeps this from counting. How much of it would form wasn't calculated. MoO2I2 or SiO leaves as fast as its vapour pressure in the model allows at 550 to 650 °C in rev-vdW-DF2; 100 to 125 and 550 to 650 °C in optB88-vdW; 425 to 550 °C in RPBE. That rate is an upper bound, and the pressure can be several powers of ten off, so any etching, onset or end of growth there is unsure.", "RPBE": 773.0}, {"member": "SiH3CH3", "note": "None up to 923 K in rev-vdW-DF2, r²SCAN+rVV10 and RPBE. With shared crowding, 573 K. The cycles already deposit from 498 K in rev-vdW-DF2 (solid C), 898 K in r²SCAN+rVV10 (solid SiO2), 473 K in optB88-vdW (solid C) and 723 K in RPBE (solid SiO2), and only the favouring of that solid keeps this from counting. How much of it would form wasn't calculated. MoO2Cl or SiO leaves as fast as its vapour pressure in the model allows at 475 and 550 to 600 °C in rev-vdW-DF2; 550 to 650 °C in optB88-vdW; 425 to 475 °C in RPBE. That rate is an upper bound, and the pressure can be several powers of ten off, so any etching, onset or end of growth there is unsure. At 625 °C in optB88-vdW the cycles don't settle, but swing, and their mean is given. Such swings need the model's uniform layer, and may not be real.", "optB88-vdW": 898.0}, {"member": "SiH3Cl", "note": "None up to 923 K in rev-vdW-DF2, r²SCAN+rVV10 and optB88-vdW. With shared crowding, 923 K. The cycles already deposit from 848 K in rev-vdW-DF2 (solid SiO2), 873 K in optB88-vdW (solid SiO2) and 723 K in RPBE (solid SiO2), and only the favouring of that solid keeps this from counting. How much of it would form wasn't calculated. SiO leaves as fast as its vapour pressure in the model allows at 550 to 650 °C in rev-vdW-DF2; 550 to 650 °C in optB88-vdW; 425 to 550 °C in RPBE. That rate is an upper bound, and the pressure can be several powers of ten off, so any etching, onset or end of growth there is unsure. At 400 °C in RPBE the cycles don't settle, but swing, and their mean is given. Such swings need the model's uniform layer, and may not be real.", "RPBE": 773.0}, {"member": "SiH3N(CH3)2", "note": "None up to 923 K in rev-vdW-DF2, r²SCAN+rVV10 and optB88-vdW. The cycles already deposit from 898 K in rev-vdW-DF2 (solid SiO2), 873 K in optB88-vdW (solid SiO2) and 723 K in RPBE (solid SiO2), and only the favouring of that solid keeps this from counting. How much of it would form wasn't calculated. SiO leaves as fast as its vapour pressure in the model allows at 550 to 650 °C in rev-vdW-DF2; 550 to 650 °C in optB88-vdW; 425 to 550 °C in RPBE. That rate is an upper bound, and the pressure can be several powers of ten off, so any etching, onset or end of growth there is unsure. At 375 °C in RPBE the cycles don't settle, but swing, and their mean is given. Such swings need the model's uniform layer, and may not be real.", "RPBE": 773.0}, {"member": "SiH4", "note": "None up to 923 K in rev-vdW-DF2, r²SCAN+rVV10 and optB88-vdW. The cycles already deposit from 848 K in rev-vdW-DF2 (solid SiO2), 848 K in optB88-vdW (solid SiO2) and 723 K in RPBE (solid SiO2), and only the favouring of that solid keeps this from counting. How much of it would form wasn't calculated. SiO leaves as fast as its vapour pressure in the model allows at 550 to 650 °C in rev-vdW-DF2; 550 to 650 °C in optB88-vdW; 425 to 550 °C in RPBE. That rate is an upper bound, and the pressure can be several powers of ten off, so any etching, onset or end of growth there is unsure. At 400 °C in RPBE the cycles don't settle, but swing, and their mean is given. Such swings need the model's uniform layer, and may not be real.", "RPBE": 773.0}, {"member": "SiH4 and then H2", "note": "None up to 923 K in r²SCAN+rVV10. The cycles already deposit from 498 K in rev-vdW-DF2 (solid SiO2), 573 K in r²SCAN+rVV10 (solid SiO2), 573 K in optB88-vdW (solid SiO2) and 498 K in RPBE (solid SiO2), and only the favouring of that solid keeps this from counting. How much of it would form wasn't calculated. MoO2Cl or SiO leaves as fast as its vapour pressure in the model allows at 450 and 550 to 650 °C in rev-vdW-DF2; 500 to 525 °C in r²SCAN+rVV10; 500 and 550 to 650 °C in optB88-vdW; 425 to 550 °C in RPBE. That rate is an upper bound, and the pressure can be several powers of ten off, so any etching, onset or end of growth there is unsure. In rev-vdW-DF2 at 400 °C a dose converts or removes nearly all of the main solid in the one layer within reach, so with a deeper reach it might go on.", "rev-vdW-DF2": 898.0, "optB88-vdW": 923.0, "RPBE": 773.0}, {"member": "SiHCl3 and then H2", "note": "With shared crowding, 648 K. The cycles already deposit from 498 K in rev-vdW-DF2 (solid SiO2), 548 K in r²SCAN+rVV10 (solid SiO2) and 523 K in RPBE (solid SiO2), and only the favouring of that solid keeps this from counting. How much of it would form wasn't calculated. MoO2Cl or SiO leaves as fast as its vapour pressure in the model allows at 450 and 550 to 650 °C in rev-vdW-DF2; 500 to 525 °C in r²SCAN+rVV10; 475 and 575 to 650 °C in optB88-vdW; 425 to 525 °C in RPBE. That rate is an upper bound, and the pressure can be several powers of ten off, so any etching, onset or end of growth there is unsure. At 325 to 425 °C in rev-vdW-DF2; 400 °C in optB88-vdW the cycles don't settle, but swing, and their mean is given. Such swings need the model's uniform layer, and may not be real. In rev-vdW-DF2 at 325 to 400 °C a dose converts or removes nearly all of the main solid in the one layer within reach, so with a deeper reach it might go on.", "rev-vdW-DF2": 698.0, "r²SCAN+rVV10": 798.0, "optB88-vdW": 698.0, "RPBE": 623.0}], "agreement": {"margin": 25.0, "all methods but RPBE": {"on_each_member's_sign": {"agree": 3, "disagree": 0}, "on_each_pair's_order": {"agree": 2, "disagree": 0, "too_close_to_tell": 1}}, "all methods": {"on_each_member's_sign": {"agree": 3, "disagree": 0}, "on_each_pair's_order": {"agree": 2, "disagree": 0, "too_close_to_tell": 1}}, "rev-vdW-DF2 against optB88-vdW": {"on_each_member's_sign": {"agree": 3, "disagree": 0}, "on_each_pair's_order": {"agree": 2, "disagree": 0, "too_close_to_tell": 1}, "mean_difference": -16.7, "mean_absolute_difference_as_percent_of_the_mean_size": 2.0, "mean_absolute_difference_in_changes_between_members_as_percent_of_their_mean_size": 11.1}, "RPBE against optB88-vdW": {"on_each_member's_sign": {"agree": 2, "disagree": 0}, "on_each_pair's_order": {"agree": 1, "disagree": 0}, "mean_difference": -112.0, "mean_absolute_difference_as_percent_of_the_mean_size": 13.9, "mean_absolute_difference_in_changes_between_members_as_percent_of_their_mean_size": 33.3}}}, {"quantity": "the width of the film's window of self-limited growth up to 400 °C, in K (25 for each temperature in it)", "methods_and_checks": ["Our own mean-field simulations of thermal ALD on one face of the film, every 25 °C from 50 to 650 °C, with rate constants from plane-wave DFT: rev-vdW-DF2's structures and vibrations, and each functional's single points. Doses are 10 Pa of the precursor for 2 s and 100 Pa of each co-reactant for 10 s. optB88-vdW is close kin to rev-vdW-DF2, and RPBE has no dispersion, which can give a molecule a false barrier to landing. The model has only the film's own surface and buries free carbon only where a quantity says so, so it can miss the decomposition that ends a real window. It assumes that by-products never return, so that an uphill cycle can run, that a dose of Si or B limits itself, and that just one layer of a compound film can react in a cycle, and mixes freely. It also assumes that H and a co-reactant's own species don't crowd the precursor's, though in DFT's layers they do. Many windows rest on that, so a note gives rev-vdW-DF2's value with shared crowding where it differs. Each cycle has its own list of steps, whose choice can change a carbon-bearing precursor's growth hundreds of times, and decide whether there is any. A full layer can jam, since a step's products need their whole size in it, which can give a false lack of growth. Growth can be very sensitive to those sizes: making one residue 7% smaller cut one cycle's a hundredfold, and giving fragments that differ only in H their own sizes, in place of one, moved some onsets by over 200 K, in several functionals alike. Growth counts as the film's where it's near its composition, the precursor doesn't go on depositing with its residues, and no one foreign solid stays favoured, with over one atom a nm² of its foreign elements on the face, through all the doses (in unlimited growth, the precursor's) of the last cycle, or of most of the last ones where they swing. One usually is after some dose, so a real film may be impure. Growth doesn't count as self-limited where a longer dose of the precursor, or of a co-reactant with Al or Zn, was found to raise the deposit steeply, to several layers. All four functionals put every checked deposition from a halide, a carbonyl or RuO4 too far uphill, by about half of its enthalpy's mean size, so a lack of growth, or etching, may be false even where they agree. This model missed our pass mark against published processes (70% of each outcome right, and temperatures within 50 K, better than guessing their median and 75% in order). So did an earlier version, whose cases guided its changes. It ran at its own doses, on flat faces, and is fitted to no case, but wasn't built blind to any. Growth counted, self-limited or not, at any temperature that the paper tried, unless one foreign solid stayed favoured. The figures are rev-vdW-DF2's. Its new cases are too few for a pass. Of 6 processes that grew the metal, it grew it in 3, but all of those are just old cases with one more dose. In 6 that grew an oxide or a nitride, it grew no metal, but nothing else either. For 7 precursors, its temperatures of decomposition were a mean 219 K from the published ones (42% of the absolute temperature; +162 K with its sign), or 120 K (23%; +40 K) if their carbon can become graphite, against 85 K for guessing their median. Many of the published ones are only upper bounds, and one is disputed. On the old cases, which are no test of the changes, it grew the metal in 19 of the 24 that did (RPBE in 4, and rev-vdW-DF2 in 2 if every adsorbate crowds every other), and wrongly in 3 of the 11 that didn't. It was off by 78 K (16%; +58 K) in 18 lowest reported temperatures of growth, against 47 K for guessing, and by 267 K (50%; +255 K) in 8 of decomposition, or 126 K (24%; +37 K) with graphite, against 86 K. Temperatures outside 50 to 650 °C count as those ends, and without graphite 9 of the 15 precursors didn't decompose below 650 °C. Most of the processes that grew the metal burn the ligands of Ru, Rh or Ir, and none confirms the model's growth from a chloride, or of a silicide or an aluminide. The model also missed our pass mark on published processes for Co, Cu, Ni, Pt, W and four nitrides, with no silicide or aluminide among them. They were listed beforehand, but the model was then changed after runs on closely related cycles, and a few weren't calculated. In rev-vdW-DF2 it grew the metal in 13 of 15 that did (7 if every adsorbate crowds every other, and 4 in RPBE), though two of those were only a Cu precursor's own decomposition. The count stayed at 13 until more of nitrogen's steps were added, which made it 14, but that came after these results had been seen, so the gain is no test. It grew the metal in just 2 of 12 more that had been set aside as poorer tests. It grew a conducting nitride in 2 of 10 that did, and only from 450 °C. Of 28 that gave an oxide, another nitride or nothing, it wrongly grew the conductor in 11 (4 with that crowding), and nothing in 14. With O₂ or O₃ as the only co-reactant, all 12 processes of Co, Cu, Ni and W really gave oxides, but it gave the metal in 7. It was off by a mean 122 K (23% of the absolute temperature; +89 K with its sign) in 11 lowest reported temperatures of growth, most of all on the nitrides, against 79 K for guessing their median. In 11 temperatures of decomposition, many only bounds and none on Cu or Ni, it was off by 264 K (51%; +264 K), or 135 K (26%; +84 K) with graphite, against 66 K. Those figures count as 650 °C the 2 that didn't grow below that, and the 7 that didn't decompose (1 with graphite)."], "members": [{"member": "Si2Cl6 and then H2", "note": "MoO2Cl or SiO leaves as fast as its vapour pressure in the model allows at 450 and 550 to 650 °C in rev-vdW-DF2; 500 to 525 °C in r²SCAN+rVV10; 475 to 500 and 550 to 650 °C in optB88-vdW; 425 to 525 °C in RPBE. That rate is an upper bound, and the pressure can be several powers of ten off, so any etching, onset or end of growth there is unsure. At 325 to 400 °C in rev-vdW-DF2 the cycles don't settle, but swing, and their mean is given. Such swings need the model's uniform layer, and may not be real. In rev-vdW-DF2 at 325 to 400 °C a dose converts or removes nearly all of the main solid in the one layer within reach, so with a deeper reach it might go on.", "rev-vdW-DF2": 0.0, "r²SCAN+rVV10": 0.0, "optB88-vdW": 0.0, "RPBE": 0.0}, {"member": "Si2H6", "note": "SiO leaves as fast as its vapour pressure in the model allows at 550 to 650 °C in rev-vdW-DF2; 550 to 650 °C in optB88-vdW; 425 to 550 °C in RPBE. That rate is an upper bound, and the pressure can be several powers of ten off, so any etching, onset or end of growth there is unsure.", "rev-vdW-DF2": 0.0, "r²SCAN+rVV10": 0.0, "optB88-vdW": 0.0, "RPBE": 0.0}, {"member": "Si3H8", "note": "SiO leaves as fast as its vapour pressure in the model allows at 550 to 650 °C in rev-vdW-DF2; 550 to 650 °C in optB88-vdW; 425 to 550 °C in RPBE. That rate is an upper bound, and the pressure can be several powers of ten off, so any etching, onset or end of growth there is unsure. At 400 °C in RPBE the cycles don't settle, but swing, and their mean is given. Such swings need the model's uniform layer, and may not be real.", "rev-vdW-DF2": 0.0, "r²SCAN+rVV10": 0.0, "optB88-vdW": 0.0, "RPBE": 0.0}, {"member": "SiCl4 and then H2", "note": "SiO leaves as fast as its vapour pressure in the model allows at 550 to 650 °C in rev-vdW-DF2; 575 to 650 °C in optB88-vdW; 425 to 525 °C in RPBE. That rate is an upper bound, and the pressure can be several powers of ten off, so any etching, onset or end of growth there is unsure.", "rev-vdW-DF2": 0.0, "r²SCAN+rVV10": 0.0, "optB88-vdW": 0.0, "RPBE": 0.0}, {"member": "SiH2I2", "note": "MoO2I2 or SiO leaves as fast as its vapour pressure in the model allows at 550 to 650 °C in rev-vdW-DF2; 100 to 125 and 550 to 650 °C in optB88-vdW; 425 to 550 °C in RPBE. That rate is an upper bound, and the pressure can be several powers of ten off, so any etching, onset or end of growth there is unsure.", "rev-vdW-DF2": 0.0, "r²SCAN+rVV10": 0.0, "optB88-vdW": 0.0, "RPBE": 0.0}, {"member": "SiH3CH3", "note": "With shared crowding, 125 K. MoO2Cl or SiO leaves as fast as its vapour pressure in the model allows at 475 and 550 to 600 °C in rev-vdW-DF2; 550 to 650 °C in optB88-vdW; 425 to 475 °C in RPBE. That rate is an upper bound, and the pressure can be several powers of ten off, so any etching, onset or end of growth there is unsure. At 625 °C in optB88-vdW the cycles don't settle, but swing, and their mean is given. Such swings need the model's uniform layer, and may not be real.", "rev-vdW-DF2": 0.0, "r²SCAN+rVV10": 0.0, "optB88-vdW": 0.0, "RPBE": 0.0}, {"member": "SiH3Cl", "note": "SiO leaves as fast as its vapour pressure in the model allows at 550 to 650 °C in rev-vdW-DF2; 550 to 650 °C in optB88-vdW; 425 to 550 °C in RPBE. That rate is an upper bound, and the pressure can be several powers of ten off, so any etching, onset or end of growth there is unsure. At 400 °C in RPBE the cycles don't settle, but swing, and their mean is given. Such swings need the model's uniform layer, and may not be real.", "rev-vdW-DF2": 0.0, "r²SCAN+rVV10": 0.0, "optB88-vdW": 0.0, "RPBE": 0.0}, {"member": "SiH3N(CH3)2", "note": "SiO leaves as fast as its vapour pressure in the model allows at 550 to 650 °C in rev-vdW-DF2; 550 to 650 °C in optB88-vdW; 425 to 550 °C in RPBE. That rate is an upper bound, and the pressure can be several powers of ten off, so any etching, onset or end of growth there is unsure. At 375 °C in RPBE the cycles don't settle, but swing, and their mean is given. Such swings need the model's uniform layer, and may not be real.", "rev-vdW-DF2": 0.0, "r²SCAN+rVV10": 0.0, "optB88-vdW": 0.0, "RPBE": 0.0}, {"member": "SiH4", "note": "SiO leaves as fast as its vapour pressure in the model allows at 550 to 650 °C in rev-vdW-DF2; 550 to 650 °C in optB88-vdW; 425 to 550 °C in RPBE. That rate is an upper bound, and the pressure can be several powers of ten off, so any etching, onset or end of growth there is unsure. At 400 °C in RPBE the cycles don't settle, but swing, and their mean is given. Such swings need the model's uniform layer, and may not be real.", "rev-vdW-DF2": 0.0, "r²SCAN+rVV10": 0.0, "optB88-vdW": 0.0, "RPBE": 0.0}, {"member": "SiH4 and then H2", "note": "MoO2Cl or SiO leaves as fast as its vapour pressure in the model allows at 450 and 550 to 650 °C in rev-vdW-DF2; 500 to 525 °C in r²SCAN+rVV10; 500 and 550 to 650 °C in optB88-vdW; 425 to 550 °C in RPBE. That rate is an upper bound, and the pressure can be several powers of ten off, so any etching, onset or end of growth there is unsure. In rev-vdW-DF2 at 400 °C a dose converts or removes nearly all of the main solid in the one layer within reach, so with a deeper reach it might go on.", "rev-vdW-DF2": 0.0, "r²SCAN+rVV10": 0.0, "optB88-vdW": 0.0, "RPBE": 0.0}, {"member": "SiHCl3 and then H2", "note": "With shared crowding, 25 K. MoO2Cl or SiO leaves as fast as its vapour pressure in the model allows at 450 and 550 to 650 °C in rev-vdW-DF2; 500 to 525 °C in r²SCAN+rVV10; 475 and 575 to 650 °C in optB88-vdW; 425 to 525 °C in RPBE. That rate is an upper bound, and the pressure can be several powers of ten off, so any etching, onset or end of growth there is unsure. At 325 to 425 °C in rev-vdW-DF2; 400 °C in optB88-vdW the cycles don't settle, but swing, and their mean is given. Such swings need the model's uniform layer, and may not be real. In rev-vdW-DF2 at 325 to 400 °C a dose converts or removes nearly all of the main solid in the one layer within reach, so with a deeper reach it might go on.", "rev-vdW-DF2": 0.0, "r²SCAN+rVV10": 0.0, "optB88-vdW": 0.0}]}]}